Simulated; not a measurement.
{"property": "nucleation of a metal on a surface: a small cluster, flat against heaped", "metal": "Zn", "atoms": 5, "substrate": "bare β-Si₃N₄(0001)", "series": ["Zn clusters on bare β-Si₃N₄(0001), by the number of atoms", "Clusters of 5 atoms on bare β-Si₃N₄(0001), by the metal", "Clusters of 5 Zn atoms, by the substrate"], "slab": "The slab was cut from the bulk crystal, with five atomic planes. Its lowest layers are held at the bulk's places, and their cut bonds are capped with H. Its top was annealed with the learned potential PET-MAD-S 1.6, and r²SCAN+rVV10 then chose among several forms. Its cell has 123 atoms. This is the cleaved face, whose threefold Si and twofold N atoms have states in the gap. The crystal's own narrow channels run straight through the slab, to its held back. So a structure in which the slab's atoms have moved far can count some of that gain as binding.", "method": "Plane-wave PAW DFT, with a dipole correction, a 2×2 k-mesh and 0.03 eV of Gaussian smearing, from which the energies are extrapolated to none. r²SCAN+rVV10 (cutoff 510 eV) chose the structures. PBEsol (510 eV) and rev-vdW-DF2 (510 eV) relaxed those again wherever they give a value, with no wider search. All are on r²SCAN+rVV10's lattice. In the DFT code each final energy had a search for lower electronic states with collinear spins, which doesn't try every magnetic order. There is no spin–orbit, zero-point or thermal term, and no vibrations were calculated. The free atom is in each method's lowest state, which needn't be the real atom's.", "search": "The learned potentials PET-MAD-S v1.6.0 and PET-OMat-S v1.0.0 (with D3) and a third one relaxed 550 random, grown and altered starts, some of them as deep as the lone adatom, and any that split or came within 4.3 Å of its periodic image was dropped. r²SCAN+rVV10 at 450 eV on a 1×1 k-mesh shifted off Γ began to relax 30 of their low structures, and went on with 6, of which 2 had the full settings. A potential also chose some of the relaxations' steps, but every structure here ends on DFT's own forces (at most 0.06 eV/Å, or 0.08 in the other relaxed methods). PBEsol's values for the lone adatom are from another structure, which another search had chosen, and which is 0.11 eV lower in that method. rev-vdW-DF2's values for the lone adatom are from another structure, which another search had chosen, and which is 0.36 eV lower in that method. The lone adatom was relaxed from a structure that another search had found.", "definitions": "A cluster is heaped if an atom sits on top of others, or stands over 1.2 Å above one and clearly further from the slab, so an upright one counts. Any other is called flat, and can be tilted, puckered or even three-dimensional. Either may be a saddle. One under which a bond of the slab has parted counts apart, as reacted. Reactions, alloying and defects weren't searched for. But for their difference, the energies are of the lower of flat and heaped, and a positive binding is a gain.", "known_errors": "This method missed our own marks against measurements. In r²SCAN+rVV10, dimers' binding on metals had a median error of 47% (0.09 eV; always guessing the measured median gives 34%), too strong in 6 of 14, with the right sign in 10 of 11 changes over 0.1 eV. Lone atoms' binding, nearly all on metals, had a median error of 26% (0.53 eV; always guessing the measured median gives 15%), too strong in 21 of 26, with the right sign in 48 of 62 changes over 0.1 eV. Whether the flat cluster of six is the lower gave the observed wetting in 50 of 59 pairs, and wrongly said 'wets' in 9 and 'does not wet' in 0, while guessing that metals alone are wetted gets 50. No nitride, silica or passivated face was among these. A search of twice the effort from another seed, on 25 random pairs of this sort, ended over 0.1 eV lower for 8 of 129 structures and as much higher for 1 (by at most 1.2 eV, or 11% of that one's binding against free atoms). It found 6 forms that the first hadn't, and missed 3. With a denser mesh (and a metal one layer thicker) or a wider sheet, the binding per atom of 12 clusters of four against free atoms moved by at most 0.09 eV (2%). Heaped less flat moved by at most 0.11 eV (10% of its mean size), but for one case whose new search missed the lowest heap, by 2.0 eV.", "doubts": ["Some of these results are doubtful; see the notes after them."], "energies_eV": {"heaped less flat, for the whole cluster (positive if flat is lower)": {"r²SCAN+rVV10": 0.58, "PBEsol": 0.5, "rev-vdW-DF2": 0.4}, "binding per atom, against lone adatoms": {"r²SCAN+rVV10": 0.17, "PBEsol": 0.25, "rev-vdW-DF2": 0.15}, "binding of the last atom, against a lone adatom": {"r²SCAN+rVV10": 0.2, "PBEsol": 0.27, "rev-vdW-DF2": 0.2}, "energy per atom over the bulk metal": {"r²SCAN+rVV10": -0.37, "PBEsol": -0.34, "rev-vdW-DF2": -0.45}, "binding per atom, against free atoms": {"r²SCAN+rVV10": 2.06, "PBEsol": 1.92, "rev-vdW-DF2": 1.55}, "binding against two clusters, of 3 and 2 atoms": {"r²SCAN+rVV10": -0.36, "PBEsol": -0.18, "rev-vdW-DF2": 0.03}}, "agreement_on_the_sign": {"heaped less flat, for the whole cluster (positive if flat is lower)": "all 3 methods agree", "binding per atom, against lone adatoms": "all 3 methods agree"}, "structures_in_r²SCAN+rVV10": {"surface_cell_ang": [[13.16, 0.0], [-6.58, 11.4]], "flat": {"shape": "planar", "raised_atoms": 0, "distances_between_neighbours_ang": [2.53, 2.54, 2.6, 2.72, 2.75], "each_atom's_nearest_in_the_slab_ang": ["N 2.03", "N 1.95", "N 1.95", "N 2.21, Si 2.41", "N 1.92"], "heights_over_the_clean_slab's_highest_atom_but_H_ang": [1.08, 1.13, 1.03, 1.09, 1.03], "largest_move_of_a_slab_atom_but_H_ang": 0.4, "bader_charge_e": 1.88, "atoms'_Hirshfeld_moments_muB": [0.0, 0.0, 0.0, 0.0, 0.0], "moment_of_the_cell_muB": 0.0, "highest_filled_and_lowest_empty_level_on_the_mesh_from_the_vacuum_eV": [-4.75, -4.08], "binding_within_the_cluster_lifted_off_and_frozen_eV": 0.88, "binding_of_that_frozen_cluster_to_the_slab_eV": 9.41, "distance_to_its_periodic_image_ang": 8.0, "atoms_from_its_middle_ang": ["Zn -2.06 1.56 0.01", "Zn -0.19 -0.24 0.05", "Zn 2.21 -1.51 -0.04", "Zn -0.10 3.16 0.02", "Zn 0.14 -2.97 -0.04"], "nearest_slab_atoms_ang": ["N -1.25 -3.09 -1.36", "N 3.05 -2.69 -1.35", "N 0.58 0.78 -1.42", "N -3.58 1.16 -1.27", "N -1.23 4.51 -1.32", "Si 1.91 3.61 -1.23", "Si 1.96 -3.96 -1.30", "Si 2.24 0.57 -1.34", "Si -1.79 -1.52 -1.30", "N -1.44 2.15 -2.71", "Si -0.69 3.74 -2.76", "Si -3.15 1.98 -2.74", "Si -0.76 -3.93 -2.75", "Si -0.39 0.77 -2.79", "Si 3.52 -1.85 -2.76", "N 1.00 3.49 -2.79", "N 1.00 -4.08 -2.76", "N 2.79 -0.26 -2.78", "N -1.44 -0.63 -2.77", "Si -4.40 -0.24 -1.53"]}, "heaped": {"shape": "three-dimensional", "raised_atoms": 1, "distances_between_neighbours_ang": [2.44, 2.48, 2.57, 2.65, 2.69], "each_atom's_nearest_in_the_slab_ang": ["N 2.86", "N 2.00", "N 1.93", "N 1.92", "N 1.95"], "heights_over_the_clean_slab's_highest_atom_but_H_ang": [2.4, 1.19, 1.06, 1.01, 1.02], "largest_move_of_a_slab_atom_but_H_ang": 0.33, "bader_charge_e": 1.67, "atoms'_Hirshfeld_moments_muB": [0.0, 0.0, 0.0, 0.0, 0.0], "moment_of_the_cell_muB": 0.0, "highest_filled_and_lowest_empty_level_on_the_mesh_from_the_vacuum_eV": [-4.97, -3.83], "binding_within_the_cluster_lifted_off_and_frozen_eV": 0.78, "binding_of_that_frozen_cluster_to_the_slab_eV": 8.93, "distance_to_its_periodic_image_ang": 7.4, "atoms_from_its_middle_ang": ["Zn -1.26 -1.01 1.07", "Zn 0.74 -0.32 -0.15", "Zn -2.94 -2.26 -0.28", "Zn 2.88 1.22 -0.32", "Zn 0.58 2.37 -0.32"], "nearest_slab_atoms_ang": ["N 3.70 0.09 -1.63", "N -2.99 -3.69 -1.58", "N 1.21 3.66 -1.63", "N -0.61 -0.30 -1.63", "Si -3.73 -0.40 -1.60", "Si 2.84 3.30 -1.57", "Si -1.19 1.28 -1.58", "Si 2.59 -1.16 -1.56", "Si -2.50 -2.84 -3.04", "N -3.15 -1.24 -3.05", "Si 0.23 3.61 -3.02", "Si 4.16 0.94 -3.03", "N -0.76 2.17 -3.03", "N 3.42 2.54 -3.03", "Si -0.10 -1.11 -3.02", "N 1.64 -1.28 -3.03", "Si -3.77 -5.10 -1.84"]}}, "lone_adatom": {"binding_against_the_free_atom_eV": {"r²SCAN+rVV10": 1.89, "PBEsol": 1.67, "rev-vdW-DF2": 1.4}, "in_r²SCAN+rVV10": {"each_atom's_nearest_in_the_slab_ang": ["N 2.01, N 2.02, N 2.08"], "heights_over_the_clean_slab's_highest_atom_but_H_ang": [-0.15], "largest_move_of_a_slab_atom_but_H_ang": 0.4, "bader_charge_e": 1.1, "atoms'_Hirshfeld_moments_muB": [-0.1], "moment_of_the_cell_muB": -2.0, "highest_filled_and_lowest_empty_level_on_the_mesh_from_the_vacuum_eV": [-5.23, -3.56]}}, "free_atom's_unpaired_electrons": {"r²SCAN+rVV10": 0.0, "PBEsol": 0.0, "rev-vdW-DF2": 0.0, "HSE06+D3(BJ)": 0.0}, "bulk_metal_cohesive_energy_eV": {"r²SCAN+rVV10": 1.69, "PBEsol": 1.58, "rev-vdW-DF2": 1.1}, "clean_slab_in_r²SCAN+rVV10": {"band_edges_from_the_vacuum_on_a_3x3_mesh_through_Gamma_eV": [-6.19, -3.34]}, "other_runs": "Those of the lone adatom, the clean slab and the other references are in this pair's record of two atoms, and each smaller cluster's in its own.", "notes_on_the_results": {"doubts": ["The lone adatom is only metastable. A separate search found one that stretches or opens a bond of the surface, and is more strongly bound by 0.45 eV in PBEsol (21% of its binding)."]}, "run_times": ["relaxations with a learned potential, and not DFT, 5 runs (128 atoms): 2 to 38 s each on one shared H100.", "search for a cluster's structures on the learned potential PET-MAD-S v1.6.0 (128 atoms): 675 s on 8 vCPUs (Intel Xeon).", "search for a cluster's structures on the learned potential PET-OMat-S v1.0.0 (128 atoms): 758 s on 8 vCPUs (AMD EPYC).", "r²SCAN+rVV10 points of a first look at a cluster, in the DFT code, 9 runs (128 atoms): 11 to 25 s each on one H100.", "r²SCAN+rVV10 points of a first look at a cluster (first steps chosen on PET-MAD-S v1.6.0, corrected to them), in the DFT code, 12 runs (128 atoms): 20 to 45 s each on one H100.", "r²SCAN+rVV10 points of a first look at a cluster (first steps chosen on PET-OMat-S v1.0.0, corrected to them), in the DFT code, 9 runs (128 atoms): 17 to 26 s each on one H100.", "r²SCAN+rVV10 points that relax a cluster (first steps chosen on PET-MAD-S v1.6.0, corrected to them), in the DFT code, 3 runs (128 atoms): 17 to 21 s each on one H100.", "r²SCAN+rVV10 points that relax a cluster, in the DFT code, 2 runs (128 atoms): 14 to 16 s each on one H100.", "r²SCAN+rVV10 points that relax a cluster (first steps chosen on PET-OMat-S v1.0.0, corrected to them), in the DFT code (128 atoms): 34 s on one H100.", "r²SCAN+rVV10 points that relax a cluster, with the search for lower states, in the DFT code, 2 runs (128 atoms): 21 to 29 s each on one H100.", "search for a cluster's structures at the lone adatom's depth, on the learned potential PET-MAD-S v1.6.0 (128 atoms): 464 s on 16 vCPUs (Intel Xeon).", "search for a cluster's structures at the lone adatom's depth, on the learned potential PET-OMat-S v1.0.0 (128 atoms): 109 s on 16 vCPUs (Intel Xeon).", "PBEsol points that relax a cluster, with the search for lower states, in the DFT code, 2 runs (128 atoms): 18 to 37 s each on one H100.", "rev-vdW-DF2 points that relax a cluster, with the search for lower states, in the DFT code, 2 runs (128 atoms): 23 to 34 s each on one H100.", "r²SCAN+rVV10 single points of a cluster lifted off its slab, with the search for lower states, in the DFT code, 2 runs (5 atoms): 10 s each on one H100."]}